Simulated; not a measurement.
{"property": "nucleation of a metal on a surface: a small cluster, flat against heaped", "metal": "Mg", "atoms": 3, "substrate": "α-cristobalite SiO₂(101) with 4.9 F per nm²", "series": ["Mg clusters on α-cristobalite SiO₂(101) with 4.9 F per nm², by the number of atoms", "Clusters of 3 atoms on α-cristobalite SiO₂(101) with 4.9 F per nm², by the metal", "Clusters of 3 Mg atoms, by the substrate"], "slab": "The slab was cut from the bulk crystal, with two sheets of tetrahedra. Its lowest layers are held at the bulk's places, and their cut bonds are capped with H. Its top was annealed with the learned potential PET-MAD-S 1.6, and r²SCAN+rVV10 then chose among several forms. Its cell has 104 atoms.", "method": "Plane-wave PAW DFT, with a dipole correction, a 2×2 k-mesh and 0.03 eV of Gaussian smearing, from which the energies are extrapolated to none. r²SCAN+rVV10 (cutoff 570 eV) chose the structures. PBEsol (510 eV) and rev-vdW-DF2 (510 eV) relaxed those again wherever they give a value, with no wider search. All are on r²SCAN+rVV10's lattice. In the DFT code each final energy had a search for lower electronic states with collinear spins, which doesn't try every magnetic order. There is no spin–orbit, zero-point or thermal term, and no vibrations were calculated. The free atom is in each method's lowest state, which needn't be the real atom's.", "search": "The learned potentials PET-MAD-S v1.6.0 and PET-OMat-S v1.0.0 (with D3) and a third one relaxed 370 random, grown and altered starts, and any that split or came within 4.3 Å of its periodic image was dropped. r²SCAN+rVV10 at 450 eV on a 1×1 k-mesh shifted off Γ began to relax 17 of their low structures, and went on with 6, of which 4 had the full settings. A potential also chose some of the relaxations' steps, but every structure here ends on DFT's own forces (at most 0.06 eV/Å, or 0.08 in the other relaxed methods).", "definitions": "A cluster is heaped if an atom sits on top of others, or stands over 1.2 Å above one and clearly further from the slab, so an upright one counts. Any other is called flat, and can be tilted, puckered or even three-dimensional. Either may be a saddle. One under which a bond of the slab has parted counts apart, as reacted. Reactions, alloying and defects weren't searched for. But for their difference, the energies are of the lower of flat and heaped, and a positive binding is a gain.", "known_errors": "This method missed our own marks against measurements. In r²SCAN+rVV10, dimers' binding on metals had a median error of 47% (0.09 eV; always guessing the measured median gives 34%), too strong in 6 of 14, with the right sign in 10 of 11 changes over 0.1 eV. Lone atoms' binding, nearly all on metals, had a median error of 26% (0.53 eV; always guessing the measured median gives 15%), too strong in 21 of 26, with the right sign in 48 of 62 changes over 0.1 eV. Whether the flat cluster of six is the lower gave the observed wetting in 50 of 59 pairs, and wrongly said 'wets' in 9 and 'does not wet' in 0, while guessing that metals alone are wetted gets 50. No nitride, silica or passivated face was among these. A search of twice the effort from another seed, on 25 random pairs of this sort, ended over 0.1 eV lower for 8 of 129 structures and as much higher for 1 (by at most 1.2 eV, or 11% of that one's binding against free atoms). It found 6 forms that the first hadn't, and missed 3. With a denser mesh (and a metal one layer thicker) or a wider sheet, the binding per atom of 12 clusters of four against free atoms moved by at most 0.09 eV (2%). Heaped less flat moved by at most 0.11 eV (10% of its mean size), but for one case whose new search missed the lowest heap, by 2.0 eV.", "note": "Its flat form's atoms differ in height by 1.2 Å, so that form isn't a level layer.", "energies_eV": {"heaped less flat, for the whole cluster (positive if flat is lower)": {"r²SCAN+rVV10": 0.2, "PBEsol": 0.06, "rev-vdW-DF2": 0.07}, "binding per atom, against lone adatoms": {"r²SCAN+rVV10": 0.18, "PBEsol": 0.21, "rev-vdW-DF2": 0.08}, "binding of the last atom, against a lone adatom": {"r²SCAN+rVV10": 0.41, "PBEsol": 0.49, "rev-vdW-DF2": 0.18}, "energy per atom over the bulk metal": {"r²SCAN+rVV10": 1.51, "PBEsol": 1.45, "rev-vdW-DF2": 1.16}, "binding per atom, against free atoms": {"r²SCAN+rVV10": 0.31, "PBEsol": 0.27, "rev-vdW-DF2": 0.21}}, "agreement_on_the_sign": {"heaped less flat, for the whole cluster (positive if flat is lower)": "all 3 methods agree", "binding per atom, against lone adatoms": "all 3 methods agree"}, "structures_in_r²SCAN+rVV10": {"surface_cell_ang": [[12.86, 0.0], [-2.05, 12.69]], "flat": {"shape": "planar", "raised_atoms": 0, "distances_between_neighbours_ang": [3.2, 3.21, 3.22], "each_atom's_nearest_in_the_slab_ang": ["F 3.52", "F 3.66", "F 3.56"], "heights_over_the_clean_slab's_highest_atom_but_H_ang": [2.95, 1.75, 2.17], "largest_move_of_a_slab_atom_but_H_ang": 0.06, "bader_charge_e": 0.15, "atoms'_Hirshfeld_moments_muB": [0.0, 0.0, 0.0], "moment_of_the_cell_muB": 0.0, "highest_filled_and_lowest_empty_level_on_the_mesh_from_the_vacuum_eV": [-4.34, -2.55], "binding_within_the_cluster_lifted_off_and_frozen_eV": 0.62, "binding_of_that_frozen_cluster_to_the_slab_eV": 0.3, "distance_to_its_periodic_image_ang": 9.7, "atoms_from_its_middle_ang": ["Mg -0.15 1.72 0.66", "Mg -1.52 -0.92 -0.54", "Mg 1.67 -0.80 -0.12"], "nearest_slab_atoms_ang": ["F 0.44 1.21 -2.78", "F 4.17 -1.99 -2.76", "O -3.59 0.12 -3.69", "F -5.10 -1.42 -2.29"]}, "heaped": {"shape": "planar", "raised_atoms": 2, "distances_between_neighbours_ang": [3.21, 3.24, 3.24], "each_atom's_nearest_in_the_slab_ang": ["F 5.10", "F 3.59", "F 6.18"], "heights_over_the_clean_slab's_highest_atom_but_H_ang": [4.62, 2.6, 5.8], "largest_move_of_a_slab_atom_but_H_ang": 0.02, "bader_charge_e": 0.07, "atoms'_Hirshfeld_moments_muB": [0.0, 0.0, 0.0], "moment_of_the_cell_muB": 0.0, "highest_filled_and_lowest_empty_level_on_the_mesh_from_the_vacuum_eV": [-4.31, -2.43], "binding_within_the_cluster_lifted_off_and_frozen_eV": 0.62, "binding_of_that_frozen_cluster_to_the_slab_eV": 0.1, "distance_to_its_periodic_image_ang": 9.9, "atoms_from_its_middle_ang": ["Mg -1.83 0.10 0.28", "Mg 0.66 -0.02 -1.74", "Mg 1.17 -0.08 1.46"], "nearest_slab_atoms_ang": ["F -0.77 2.00 -4.34", "F 2.97 -1.21 -4.35", "F -0.67 -1.80 -4.79"]}}, "lone_adatom": {"binding_against_the_free_atom_eV": {"r²SCAN+rVV10": 0.13, "PBEsol": 0.05, "rev-vdW-DF2": 0.13}, "in_r²SCAN+rVV10": {"each_atom's_nearest_in_the_slab_ang": ["F 3.79"], "heights_over_the_clean_slab's_highest_atom_but_H_ang": [1.8], "largest_move_of_a_slab_atom_but_H_ang": 0.03, "bader_charge_e": 0.08, "atoms'_Hirshfeld_moments_muB": [0.0], "moment_of_the_cell_muB": 0.0, "highest_filled_and_lowest_empty_level_on_the_mesh_from_the_vacuum_eV": [-4.94, -2.24]}}, "free_atom's_unpaired_electrons": {"r²SCAN+rVV10": 0.0, "PBEsol": 0.0, "rev-vdW-DF2": 0.0, "HSE06+D3(BJ)": 0.0}, "bulk_metal_cohesive_energy_eV": {"r²SCAN+rVV10": 1.82, "PBEsol": 1.72, "rev-vdW-DF2": 1.37}, "clean_slab_in_r²SCAN+rVV10": {"band_edges_from_the_vacuum_on_a_2x2_mesh_through_Gamma_eV": [-9.39, -2.32]}, "other_runs": "Those of the lone adatom, the clean slab and the other references are in this pair's record of two atoms, and each smaller cluster's in its own.", "run_times": ["relaxations with a learned potential, and not DFT, 4 runs (107 atoms): 2 to 22 s each on one shared H100.", "search for a cluster's structures on the learned potential PET-MAD-S v1.6.0 (107 atoms): 498 s on 8 vCPUs (Intel Xeon).", "search for a cluster's structures on the learned potential PET-OMat-S v1.0.0 (107 atoms): 680 s on 8 vCPUs (AMD EPYC).", "r²SCAN+rVV10 points of a first look at a cluster, in the DFT code, 7 runs (107 atoms): 125 to 316 s each on 8 vCPUs (AMD EPYC, AMD EPYC 9755, Intel Xeon).", "r²SCAN+rVV10 points of a first look at a cluster (first steps chosen on PET-MAD-S v1.6.0, corrected to them), in the DFT code, 5 runs (107 atoms): 184 to 497 s each on 8 vCPUs (AMD EPYC, Intel Xeon).", "r²SCAN+rVV10 points of a first look at a cluster (first steps chosen on PET-OMat-S v1.0.0, corrected to them), in the DFT code, 5 runs (107 atoms): 139 to 434 s each on 8 vCPUs (AMD EPYC, AMD EPYC 9755, Intel Xeon).", "r²SCAN+rVV10 points that relax a cluster, in the DFT code, 5 runs (107 atoms): 77 to 214 s each on 8 vCPUs (AMD EPYC, Intel Xeon).", "r²SCAN+rVV10 points that relax a cluster (first steps chosen on PET-OMat-S v1.0.0, corrected to them), in the DFT code (107 atoms): 1,017 s on 8 vCPUs (Intel Xeon).", "r²SCAN+rVV10 points that relax a cluster, with the search for lower states, in the DFT code, 5 runs (107 atoms): 179 to 648 s each on 16 vCPUs (AMD EPYC, Intel Xeon).", "PBEsol points that relax a cluster, with the search for lower states, in the DFT code, 2 runs (107 atoms): 68 to 91 s each on 16 vCPUs (AMD EPYC).", "rev-vdW-DF2 points that relax a cluster, with the search for lower states, in the DFT code, 3 runs (107 atoms): 118 to 357 s each on 16 vCPUs (AMD EPYC, Intel Xeon).", "r²SCAN+rVV10 single points of a cluster lifted off its slab, with the search for lower states, in the DFT code, 2 runs (3 atoms): 87 to 96 s each on 8 vCPUs (AMD EPYC 9755)."]}